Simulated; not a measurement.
{"property": "segregation of a dopant, solute or vacancy to a planar fault", "host": "TiSi2", "host_structure": "C54", "fault": "stacking fault on (0 0 1), with a shift of 1/4[1 1 0]", "guest": "Sn on a site of Si", "series": ["Guests on sites of Si at the stacking fault on (0 0 1), with a shift of 1/4[1 1 0] in C54 TiSi2"], "definition": "A segregation energy is that of the cell with the guest at a site, less that with it at the reference, 11.8 Å from the fault's middle. A negative one means that the fault binds the guest.", "method": "r²SCAN, with plane waves and PAW, in a fixed periodic cell of 108 sites, in which the faults lie 26 Å apart and the guest 8.2 Å from its images. The learned potential PET-MAD, which knows no charge, relaxed 15 starts, with the guest or its neighbours pushed off each site. r²SCAN relaxed every atom, from each ideal site, keeping each start's symmetry. The plane waves faded out smoothly about a cutoff of 360 eV, with Gaussian smearing of 0.2 eV, and energies are taken to zero width. It was relaxed on 3×3×1 k-points, and its energy is on 9×9×2. The DFT code's search for lower electronic states ran on each final structure, on the coarser mesh, and included magnetic ones. PBEsol and RPBE repeated the main sites as single points on r²SCAN's structures, at 330 and 330 eV. The structures were scaled by 0.996 for PBEsol and 1.011 for RPBE, which brings the pure host to that functional's own volume. There is no spin–orbit coupling, and no vibration or temperature. Neighbours are listed out to 3.07 Å, or to 1.22 times the nearest one's distance if that is more.", "known_errors": "These segregation energies haven't been checked against measurements. Wider or longer cells, or denser k-meshes, moved the energies of ten substitutional solutes in nonmagnetic elemental metals by 0.005 eV (5%) on average, and at most by 0.02. Larger cells weren't tried in compounds. A search with three times the starts and no symmetry changed one of 13 cases drawn at random, none of them an interstitial, by over 0.01 eV. That was Ni in TiN, by 0.06, which can leave its site in several directions. A metal's expansion is an estimate, corrected by the finer mesh's stress and a guessed stiffness, and can differ by 0.05 Å from its relaxed structure's.", "segregation_energy_on_the_site_nearest_the_fault's_middle_eV": {"r2SCAN": -0.107, "PBEsol": -0.1, "RPBE": -0.104}, "agreement": "The methods agree on the sign. They span 0.007, or 7% of their mean size.", "sites": [{"height_ang": 1.06, "segregation_energy_eV": {"r2SCAN": -0.107, "PBEsol": -0.1, "RPBE": -0.104}, "r2SCAN": {"without_the_guest": {"neighbours_ang": "1 Si at 2.511, 1 Si at 2.549, 1 Ti at 2.569, 1 Ti at 2.574, 1 Si at 2.658, 1 Ti at 2.710, 1 Ti at 2.740, 1 Si at 2.751, 1 Ti at 2.804, 1 Si at 2.846", "bader_charge_e": -0.62}, "neighbours_ang": "2 Ti at 2.665, 1 Si at 2.672, 1 Si at 2.683, 1 Ti at 2.782, 1 Si at 2.784, 1 Ti at 2.795, 1 Si at 2.810, 1 Ti at 2.827, 1 Si at 2.866, 2 Si at 3.198, 2 Si at 3.228", "move_off_the_site_ang": 0.03, "bader_charge_e": -0.28, "segregation_on_the_coarser_mesh_eV": -0.11}}, {"height_ang": 3.21, "segregation_energy_eV": {"r2SCAN": -0.04, "PBEsol": -0.039, "RPBE": -0.041}, "r2SCAN": {"without_the_guest": {"neighbours_ang": "1 Si at 2.511, 1 Si at 2.539, 1 Ti at 2.551, 1 Ti at 2.558, 1 Si at 2.679, 1 Ti at 2.720, 1 Si at 2.749, 1 Ti at 2.759, 1 Ti at 2.775, 1 Si at 2.826", "bader_charge_e": -0.63}, "neighbours_ang": "1 Ti at 2.648, 1 Ti at 2.655, 1 Si at 2.667, 1 Si at 2.679, 1 Ti at 2.784, 1 Si at 2.788, 1 Ti at 2.803, 1 Ti at 2.811, 1 Si at 2.813, 1 Si at 2.854, 2 Si at 3.183, 1 Si at 3.209", "move_off_the_site_ang": 0.02, "bader_charge_e": -0.3, "segregation_on_the_coarser_mesh_eV": -0.045}}, {"height_ang": 5.35, "segregation_energy_eV": {"r2SCAN": -0.058}, "r2SCAN": {"without_the_guest": {"neighbours_ang": "1 Si at 2.518, 1 Si at 2.539, 1 Ti at 2.554, 1 Ti at 2.562, 1 Si at 2.656, 1 Ti at 2.727, 1 Ti at 2.740, 1 Si at 2.786, 1 Ti at 2.786, 1 Si at 2.812", "bader_charge_e": -0.62}, "neighbours_ang": "1 Ti at 2.653, 1 Ti at 2.658, 1 Si at 2.670, 1 Si at 2.676, 1 Si at 2.765, 1 Ti at 2.785, 1 Ti at 2.791, 1 Ti at 2.822, 1 Si at 2.834, 1 Si at 2.845, 1 Si at 3.184, 1 Si at 3.196, 2 Si at 3.203", "move_off_the_site_ang": 0.02, "bader_charge_e": -0.27, "segregation_on_the_coarser_mesh_eV": -0.056}}, {"height_ang": 9.62, "segregation_energy_eV": {"r2SCAN": 0.002}, "r2SCAN": {"without_the_guest": {"neighbours_ang": "2 Si at 2.521, 2 Ti at 2.546, 1 Si at 2.677, 2 Ti at 2.739, 1 Ti at 2.775, 2 Si at 2.787", "bader_charge_e": -0.62}, "neighbours_ang": "2 Ti at 2.646, 2 Si at 2.665, 1 Si at 2.776, 2 Ti at 2.788, 1 Ti at 2.817, 2 Si at 2.833, 2 Si at 3.186, 1 Si at 3.194, 1 Si at 3.199", "move_off_the_site_ang": 0.01, "bader_charge_e": -0.28, "segregation_on_the_coarser_mesh_eV": 0.003}}, {"height_ang": 11.75, "role": "the reference", "stands_at_eV": 0.0, "r2SCAN": {"without_the_guest": {"neighbours_ang": "2 Si at 2.521, 2 Ti at 2.546, 1 Si at 2.675, 2 Ti at 2.738, 1 Ti at 2.777, 2 Si at 2.789", "bader_charge_e": -0.62}, "neighbours_ang": "2 Ti at 2.645, 2 Si at 2.666, 1 Si at 2.773, 2 Ti at 2.787, 1 Ti at 2.817, 2 Si at 2.834, 2 Si at 3.188, 2 Si at 3.196", "move_off_the_site_ang": 0.01, "bader_charge_e": -0.28}}], "relaxation_volume_at_the_reference_from_the_cell's_pressure_r2SCAN_ang3": 10.2, "clean_fault_r2SCAN": {"energy_mJ_per_m2": 186, "expansion_along_the_normal_ang": 0.08, "volume_for_each_site_ang3": 14.01}, "perfect_crystal_r2SCAN": {"space_group": "Fddd (70)", "unstrained_cell_to_which_the_indices_refer": {"a_ang": 8.228, "b_ang": 4.778, "c_ang": 8.523, "alpha": 90.0, "beta": 90.0, "gamma": 90.0}, "bulk_modulus_at_fixed_shape_and_sites_GPa": 151}, "structures_r2SCAN": {"about": "The atoms are those nearest the guest, in Å from it, with z along the fault's normal.", "cell_ang": [[7.115, 4.132, 0.0], [-7.157, 4.132, 0.0], [-1.179, -2.066, 25.653]], "at_a_height_of_1.06_ang": ["Sn 0.000 0.000 0.000", "Ti 1.249 -0.728 2.237", "Ti -1.208 -0.745 -2.258", "Si -1.232 0.714 2.262", "Si 1.312 0.664 -2.244", "Ti -2.413 1.385 0.045", "Si 0.033 2.784 0.010", "Ti 2.427 1.385 0.022", "Si -2.375 -1.502 -0.014", "Ti 0.028 -2.827 0.029", "Si 2.453 -1.482 0.029", "Si 1.189 -2.044 -2.151", "Si 1.167 2.052 2.158", "Si -1.206 2.079 -2.152", "Si -1.192 -2.079 2.166", "Si -3.529 0.611 -2.158", "Ti -3.554 -0.715 2.155", "Ti 1.191 3.424 -2.180", "Ti 3.594 -0.726 -2.180", "Si 3.624 0.668 2.169", "Si 1.266 -3.461 2.173", "Ti 0.005 1.348 -4.310", "Ti -1.166 -0.713 4.339", "Si 1.230 0.692 4.325", "Si 0.068 -1.412 -4.327"], "at_the_reference": ["Sn 0.000 0.000 0.000", "Ti -1.255 0.702 -2.219", "Ti -0.016 -1.437 2.221", "Si -0.060 1.450 2.235", "Si 1.231 -0.765 -2.239", "Si 2.397 1.395 0.001", "Ti 2.403 -1.412 -0.016", "Ti -0.036 2.788 0.011", "Ti -2.436 -1.414 -0.002", "Si -0.050 -2.832 0.023", "Si -2.485 1.364 -0.023", "Si -2.369 -0.001 2.132", "Si -1.176 -2.055 -2.136", "Si 2.376 -0.005 2.136", "Si 1.173 2.067 -2.139", "Ti 3.551 0.684 -2.138", "Si 2.340 -2.783 2.142", "Si -1.257 3.416 -2.146", "Si -2.418 -2.790 2.144", "Si -3.620 -0.713 -2.147", "Ti 1.166 0.667 4.286", "Ti 1.160 0.685 -4.291", "Si -1.226 -0.715 -4.290", "Si -1.234 -0.707 4.293", "Si 0.034 -4.128 2.161"]}, "run_times": ["r²SCAN relaxation of the perfect crystal, in the DFT code (6 atoms): 77 s on 8 vCPUs (AMD EPYC).", "a search of a boundary's structures on the learned potential PET-MAD (36 atoms): 45 s on 16 vCPUs (AMD EPYC).", "r²SCAN relaxation of a fault, with single points of it and of the perfect crystal, in the DFT code (36 atoms): 435 s on 16 vCPUs (AMD EPYC).", "a search of a guest's sites and forms on the learned potential PET-MAD (108 atoms): 57 s on 16 vCPUs (AMD EPYC).", "r²SCAN runs of the wide cell without a guest, in the DFT code, 2 runs (108 atoms): 193 to 273 s each on 16 vCPUs (AMD EPYC).", "r²SCAN relaxation and single point of a guest at one site, in the DFT code, 5 runs (108 atoms): 496 to 718 s each on 16 vCPUs (AMD EPYC).", "PBEsol search for the perfect crystal's volume, in the DFT code (6 atoms): 32 s on 8 vCPUs (AMD EPYC).", "PBEsol single points on r²SCAN's structures, in the DFT code, 3 runs (108 atoms): 246 to 303 s each on 16 vCPUs (AMD EPYC).", "RPBE search for the perfect crystal's volume, in the DFT code (6 atoms): 28 s on 8 vCPUs (AMD EPYC).", "RPBE single points on r²SCAN's structures, in the DFT code, 3 runs (108 atoms): 262 to 296 s each on 16 vCPUs (AMD EPYC)."]}